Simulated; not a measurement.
{"material": "I4/mmm TiGa₃(101) on Fm-3m PbTe(100)", "family": "metals on semiconductors and insulators", "design": {"substrate": "PbTe", "film": "TiGa3", "fit": 1}, "method": "One abrupt interface between two stoichiometric slabs in vacuum, at 0 K, with the film strained to the substrate. Indices are on the axes of each space group's standard setting. Each crystal was relaxed beforehand in r²SCAN+rVV10 in VASP. The learned potential PET-MAD ranked its faces and endings, and with D3 chose the arrangement, and but for magnetic metals and some other magnets set the film's thinning and inner displacements and each slab's far face, which DFT holds as they are. r²SCAN+rVV10 in our DFT code (PAW, 480 eV, dipole correction) relaxed up to 6 Å on each side of the interface, and the same atoms of each slab alone, for up to three pairs of endings. The values are those of the pair with the highest work of separation less the cost of its two cuts, which is the potential's less what the bare slabs gain in DFT. Band edges are those of the unstrained bulk crystals in HSE06, plus any spin–orbit shift, lined up by the atoms' potentials in each slab's middle, and followed to the interface along any field there. The spin–orbit shifts of PbTe are HSE06's own, on that build. They're how far the whole zone's edges move, against the mean potential, when the coupling is turned on.", "check_against_measurements": {"summary": "The barriers were compared with published measurements on 249 pairs, whatever face was measured and with a pair's two barriers related by its measured gap, and were 0.45 eV off for electrons and 0.53 for holes (root mean square), with the largest misses on wide gaps. Their differences between two substrates under one metal beat predicting none, though for electrons only narrowly without the gaps of over 5 eV, but those between two metals on one substrate didn't: they were 0.44 eV off against 0.38, though 70% of those measured at 0.2 eV or more had the right sign. The works were compared with those of 62 pairs, mostly from liquid drops on ceramics or glass and then raised by 28% (the median by which the solid metals' calculated surface energies exceed their liquids' measured surface tensions), and were 0.76 J/m² too high on average, most of all on nitrides, SiC and diamond, and their differences were worse than predicting none (1.04 against 0.54 J/m²). The dipole is unchecked. Where two metals' barriers were calculated to differ by 0.65 eV or more, the measured difference was typically a third of that, so a ranking of metals is the calculation's, and may not hold in real contacts. The 25 electron barriers that were calculated at 0.6 eV or less, with 1.5 eV or more for holes, were 0.5 eV too low on average. About a fifth of the library was added after this comparison: most of its magnets, ordered alloys and semimetals, every crystal of over 24 atoms, and those with Pr, Nd or a noble gas. Eleven electron barriers with those metals, seven of them Cr's, were then 0.77 eV off, or 0.43 without Cr on BN, which was 2.2 eV too low. Three more were stopped unfinished.", "properties": {"electron barrier": {"bar": "missed, with an error in a change of substrate of 0.63 eV, against a bar of 0.40 and 1.31 for predicting no change", "least_change_taken_as_resolved": "0.65 eV"}, "hole barrier": {"bar": "missed, with an error in a change of substrate of 0.80 eV, against a bar of 0.40 and 1.71 for predicting no change", "least_change_taken_as_resolved": "0.8 eV"}}, "failed": {"a barrier's change between two metals on one substrate": "an error of 0.44 eV, against a bar of 0.40 and 0.38 for predicting no change", "work of separation": "an error in a change of 1.04 J/m², against a bar of 0.45 and 0.54 for predicting no change"}}, "known_limit": "Against measurements of liquid metals on crystals with a gap, this method's works of separation did worse than predicting no change. They are those of ideal, clean faces, and can be many times the measured ones, above all on diamond, SiC and nitrides. Our DFT code often warns that a k-mesh, which is shifted off Γ, lacks the crystal's symmetry. For 107 bulk crystals with that warning, the HSE06 gaps were within 0.1 eV of VASP's. Its effect on the slabs is untested.", "warnings": ["Nothing tests how far the two crystals would react in time, or whether this interface could be grown. Other faces, endings or oxygen contents can give very different values."], "caution": "Some of these results are doubtful; see the notes after them.", "substrate": {"formula": "PbTe", "space_group": "Fm-3m", "lattice_lengths_A": [6.508, 6.508, 6.508], "face": "(100)", "cells_in_the_ending": 1, "outer_planes_before_relaxing": "PbTe, PbTe at 3.3 Å", "on_the_relaxed_bare_face": "each element's outermost atom lies at a depth of 0.0 Å for Te and 0.2 Å for Pb", "hse06_gap_eV": 0.2, "r2scan_rvv10_gap_without_spin_orbit_coupling_eV": 1.03, "spin_orbit_coupling_included": true, "bare_ionisation_energy_eV": 4.7, "bare_electron_affinity_eV": 4.5}, "film": {"formula": "TiGa3", "space_group": "I4/mmm", "lattice_lengths_A": [3.751, 3.751, 8.709], "face": "(101)", "cells_in_the_ending": 1, "outer_planes_before_relaxing": "Ga, Ti at 0.9 Å, Ga at 1.7 Å, Ga at 2.6 Å", "on_the_relaxed_bare_face": "each element's outermost atom lies at a depth of 0.0 Å for Ga and 0.8 Å for Ti", "note": "The lattice lengths are the unstrained crystal's, and the bare levels the strained film's.", "bare_work_function_eV": 4.59}, "fit": "5 cells of TiGa₃(101) on 4 of PbTe(100), with [10-1] along [011], in 84.7 Å² and 136 atoms; the film is strained by −1.8% and −2.9% in the plane and +1.7% along its normal", "values": {"electron_barrier_eV": null, "hole_barrier_eV": null, "work_of_separation_J_per_m2": 1.08, "shortest_distance_across_A": 2.63, "interface_dipole_eV": null}, "standard_errors": {"electron_barrier_eV": null, "hole_barrier_eV": null, "interface_dipole_eV": null}, "definitions": {"electron_barrier_eV": "The substrate's conduction edge less the Fermi level.", "hole_barrier_eV": "The Fermi level less the substrate's valence edge.", "work_of_separation_J_per_m2": "The energy to part the interface into two relaxed slabs, with the film still strained.", "shortest_distance_across_A": "The shortest distance between an atom of the substrate and one of the film.", "interface_dipole_eV": "How far joining raises the film's levels against the substrate's, from where a common vacuum level puts them.", "standard_errors": "Rough allowances for tied endings, a field in a slab, charge in r²SCAN's bands or a semimetal's gap on the k-mesh. They aren't statistical, and leave out the method's own error."}, "search": ["the learned potential PET-MAD, with D3's dispersion, relaxed 32 placings of 2 pairs of endings, and has a work of separation of 1.14 J/m² for this one", "PbTe ends, before relaxing and in one cell of its face, in PbTe, PbTe at 3.3 Å", "TiGa₃ ends, before relaxing and in one cell of its face, in Ga, Ti at 0.9 Å, Ga at 1.7 Å, Ga at 2.6 Å"], "other_endings": null, "bonding": "shortest distance across 2.63 Å (Ga–Te, the film's atom first); contacts within 1.17 times their covalent radii and 0.7 Å of both atoms' shortest: Ga–Te 8.3 per nm² at 2.63–2.96 Å, Ti–Te 5.9 per nm² at 2.85–2.96 Å, Ga–Pb 7.1 per nm² at 2.85–3.07 Å, Ti–Pb 8.3 per nm² at 3.00–3.50 Å", "structure": {"cell_A": [[-9.203, 0.0, 0.0], [-4.602, -9.203, 0.0], [0.0, 0.0, 48.0]], "symbols": "Pb Te Pb Te Pb Te Pb Te Pb Te Pb Te Pb Te Pb Te Pb Te Pb Te Pb Te Pb Te Pb Te Pb Te Pb Te Pb Te Pb Te Pb Te Pb Te Pb Te Pb Te Pb Te Pb Te Pb Te Pb Te Pb Te Pb Te Pb Te Ga Ga Ti Ga Ga Ga Ti Ga Ga Ga Ti Ga Ga Ga Ti Ga Ga Ga Ti Ga Ga Ga Ti Ga Ga Ga Ti Ga Ga Ga Ti Ga Ga Ga Ti Ga Ga Ga Ti Ga Ga Ga Ti Ga Ga Ga Ti Ga Ga Ga Ti Ga Ga Ga Ti Ga Ga Ga Ti Ga Ga Ga Ti Ga Ga Ga Ti Ga Ga Ga Ti Ga Ga Ga Ti Ga Ga Ga Ti Ga", "substrate_atoms": 56, "positions_from_the_learned_potential_A": [[-9.21, -4.59, 6.96], [-6.91, -2.3, 6.81], [-6.9, -2.3, 9.94], [-9.2, -4.61, 10.03], [-9.2, -4.6, 13.33], [-6.9, -2.3, 13.33], [-6.9, -2.3, 16.58], [-9.2, -4.6, 16.58], [-9.2, -4.6, 19.84], [-6.9, -2.3, 19.84], [-6.83, -2.31, 23.01], [-9.21, -4.62, 23.0], [-8.97, -4.22, 26.52], [-6.27, -2.34, 26.4], [-4.61, -4.59, 6.96], [-2.31, -2.3, 6.81], [-2.3, -2.3, 9.94], [-4.6, -4.61, 10.03], [-4.6, -4.6, 13.33], [-2.3, -2.3, 13.33], [-2.3, -2.3, 16.58], [-4.6, -4.6, 16.58], [-4.6, -4.6, 19.84], [-2.3, -2.3, 19.84], [-2.27, -2.3, 22.96], [-4.58, -4.59, 22.95], [-3.31, -5.38, 26.4], [-2.82, -2.33, 26.87], [-9.21, -9.19, 6.96], [-6.91, -6.9, 6.81], [-6.9, -6.9, 9.94], [-4.6, -0.0, 10.03], [-4.6, -0.0, 13.33], [-6.9, -6.9, 13.33], [-6.9, -6.9, 16.58], [-4.6, -0.0, 16.58], [-4.6, -0.0, 19.84], [-6.9, -6.9, 19.84], [-6.86, -6.88, 22.99], [-4.59, -0.02, 22.95], [-7.96, -8.47, 26.43], [-6.41, -5.92, 26.31], [-4.61, -9.19, 6.96], [-11.51, -6.9, 6.81], [-11.5, -6.9, 9.94], [-9.2, -0.0, 10.03], [0.0, 0.0, 13.33], [-11.5, -6.9, 13.33], [-11.5, -6.9, 16.58], [0.0, 0.0, 16.58], [0.0, 0.0, 19.84], [-11.5, -6.9, 19.84], [-11.46, -6.92, 22.99], [-4.61, -9.19, 23.0], [-9.0, -0.47, 26.5], [-11.05, -7.98, 26.32], [-11.03, -7.87, 41.19], [-9.45, -6.03, 40.51], [-7.67, -7.87, 39.6], [-10.34, -7.87, 38.65], [-8.41, -6.03, 37.83], [-11.09, -6.03, 36.95], [-9.16, -7.87, 36.09], [-11.82, -7.87, 35.22], [-9.88, -6.03, 34.33], [-7.96, -7.87, 33.48], [-10.64, -7.87, 32.6], [-8.7, -6.05, 31.75], [-11.37, -6.04, 30.84], [-9.39, -7.84, 29.95], [-2.89, -0.54, 29.14], [-10.18, -6.03, 28.33], [-6.43, -6.03, 41.19], [-4.84, -4.19, 40.51], [-3.07, -6.03, 39.6], [-5.74, -6.03, 38.65], [-3.81, -4.19, 37.83], [-6.49, -4.18, 36.95], [-4.56, -6.03, 36.09], [-7.22, -6.03, 35.22], [-5.28, -4.19, 34.33], [-3.36, -6.02, 33.48], [-6.04, -6.03, 32.6], [-4.1, -4.2, 31.73], [-6.76, -4.19, 30.82], [-4.78, -6.05, 29.94], [-12.1, -7.87, 29.04], [-5.47, -4.17, 28.35], [-11.03, -4.19, 41.19], [-9.45, -2.35, 40.51], [-7.67, -4.19, 39.6], [-10.34, -4.19, 38.65], [-8.41, -2.35, 37.83], [-1.89, -2.34, 36.95], [-9.16, -4.19, 36.09], [-2.62, -4.19, 35.22], [-9.88, -2.35, 34.33], [-7.96, -4.19, 33.46], [-10.64, -4.2, 32.61], [-8.69, -2.35, 31.74], [-2.17, -2.34, 30.92], [-9.37, -4.23, 30.04], [-7.5, -6.02, 29.04], [-10.01, -2.35, 28.55], [-6.43, -2.35, 41.19], [-4.84, -0.51, 40.51], [-3.07, -2.35, 39.6], [-5.74, -2.35, 38.65], [-3.81, -0.51, 37.83], [-6.49, -0.5, 36.95], [-4.56, -2.35, 36.09], [-7.22, -2.35, 35.22], [-5.28, -0.51, 34.33], [-3.37, -2.35, 33.48], [-6.03, -2.35, 32.59], [-4.1, -0.49, 31.73], [-6.76, -0.5, 30.82], [-4.79, -2.34, 30.03], [-2.88, -4.14, 29.14], [-5.48, -0.52, 28.36], [-1.83, -0.51, 41.19], [-4.84, -7.87, 40.51], [-7.67, -0.51, 39.6], [-1.14, -0.5, 38.65], [-13.01, -7.87, 37.83], [-6.49, -7.87, 36.95], [-9.16, -0.51, 36.09], [-2.62, -0.5, 35.22], [-5.28, -7.87, 34.33], [-7.96, -0.5, 33.46], [-1.43, -0.49, 32.61], [-4.09, -7.84, 31.75], [-6.77, -7.85, 30.85], [-9.37, -0.46, 30.04], [-7.46, -2.35, 29.03], [-5.59, -7.87, 28.34]], "relaxed_positions_A": [[-9.21, -4.59, 6.96], [-6.91, -2.3, 6.81], [-6.9, -2.3, 9.94], [-9.2, -4.61, 10.03], [-9.2, -4.6, 13.33], [-6.9, -2.3, 13.33], [-6.9, -2.3, 16.58], [-9.2, -4.6, 16.58], [-9.2, -4.6, 19.84], [-6.9, -2.3, 19.84], [-6.83, -2.31, 22.96], [-9.2, -4.61, 23.0], [-8.98, -4.2, 26.52], [-6.26, -2.35, 26.39], [-4.61, -4.59, 6.96], [-2.31, -2.3, 6.81], [-2.3, -2.3, 9.94], [-4.6, -4.61, 10.03], [-4.6, -4.6, 13.33], [-2.3, -2.3, 13.33], [-2.3, -2.3, 16.58], [-4.6, -4.6, 16.58], [-4.6, -4.6, 19.84], [-2.3, -2.3, 19.84], [-2.27, -2.31, 22.93], [-4.58, -4.59, 22.98], [-3.33, -5.47, 26.49], [-2.87, -2.37, 26.89], [-9.21, -9.19, 6.96], [-6.91, -6.9, 6.81], [-6.9, -6.9, 9.94], [-4.6, -0.0, 10.03], [-4.6, 0.0, 13.33], [-6.9, -6.9, 13.33], [-6.9, -6.9, 16.58], [-4.6, 0.0, 16.58], [-4.6, 0.0, 19.84], [-6.9, -6.9, 19.84], [-6.85, -6.89, 22.94], [-4.58, -0.02, 22.98], [-7.84, -8.53, 26.39], [-6.42, -5.87, 26.3], [-4.61, -9.19, 6.96], [-11.51, -6.9, 6.81], [-11.5, -6.9, 9.94], [-9.2, -0.0, 10.03], [0.0, 0.0, 13.33], [-11.5, -6.9, 13.33], [-11.5, -6.9, 16.58], [0.0, 0.0, 16.58], [0.0, 0.0, 19.84], [-11.5, -6.9, 19.84], [-11.45, -6.92, 22.95], [-4.6, -9.19, 23.0], [-8.93, -0.48, 26.52], [-10.93, -8.0, 26.3], [-11.05, -7.87, 41.21], [-9.46, -6.02, 40.54], [-7.69, -7.87, 39.63], [-10.36, -7.86, 38.68], [-8.43, -6.02, 37.86], [-11.11, -6.02, 36.97], [-9.18, -7.87, 36.11], [-11.84, -7.86, 35.24], [-9.9, -6.03, 34.36], [-7.97, -7.87, 33.5], [-10.65, -7.86, 32.6], [-8.7, -6.04, 31.78], [-11.39, -6.04, 30.85], [-9.39, -7.83, 29.99], [-2.87, -0.56, 29.13], [-10.16, -6.04, 28.34], [-6.45, -6.03, 41.21], [-4.86, -4.18, 40.54], [-3.09, -6.03, 39.63], [-5.76, -6.02, 38.68], [-3.83, -4.18, 37.86], [-6.51, -4.18, 36.97], [-4.58, -6.03, 36.11], [-7.24, -6.02, 35.24], [-5.3, -4.19, 34.36], [-3.37, -6.02, 33.5], [-6.05, -6.02, 32.61], [-4.11, -4.19, 31.76], [-6.8, -4.19, 30.83], [-4.8, -6.05, 29.99], [-12.1, -7.87, 29.01], [-5.49, -4.18, 28.37], [-11.05, -4.19, 41.21], [-9.46, -2.34, 40.54], [-7.69, -4.19, 39.63], [-10.36, -4.18, 38.68], [-8.43, -2.34, 37.86], [-1.91, -2.34, 36.97], [-9.18, -4.18, 36.11], [-2.64, -4.18, 35.24], [-9.9, -2.34, 34.36], [-7.97, -4.18, 33.49], [-10.64, -4.2, 32.63], [-8.7, -2.34, 31.76], [-2.15, -2.34, 30.92], [-9.41, -4.22, 30.03], [-7.49, -6.02, 29.02], [-10.0, -2.33, 28.52], [-6.45, -2.34, 41.21], [-4.86, -0.5, 40.54], [-3.09, -2.35, 39.63], [-5.76, -2.34, 38.68], [-3.83, -0.5, 37.86], [-6.51, -0.5, 36.97], [-4.58, -2.34, 36.11], [-7.24, -2.34, 35.24], [-5.3, -0.5, 34.36], [-3.37, -2.35, 33.5], [-6.05, -2.34, 32.59], [-4.1, -0.49, 31.76], [-6.79, -0.49, 30.81], [-4.8, -2.34, 30.07], [-2.87, -4.12, 29.14], [-5.46, -0.49, 28.34], [-1.85, -0.5, 41.21], [-4.86, -7.87, 40.54], [-7.69, -0.51, 39.63], [-1.16, -0.5, 38.68], [-13.03, -7.87, 37.86], [-6.51, -7.86, 36.97], [-9.18, -0.5, 36.11], [-2.64, -0.5, 35.24], [-5.3, -7.87, 34.36], [-7.97, -0.5, 33.49], [-1.44, -0.49, 32.63], [-4.1, -7.85, 31.78], [-6.79, -7.84, 30.85], [-9.41, -0.45, 30.04], [-7.46, -2.35, 29.01], [-5.56, -7.84, 28.33]], "largest_force_eV_per_A": 0.039}, "notes_on_the_results": {"warnings": ["Spin–orbit coupling may close or invert PbTe's gap, so its edges may be out by a few tenths of an eV.", "The joined cell has rearranged, moving an atom of Pb in PbTe by 1.5 Å, and another search could end elsewhere.", "The comparison with measurements had no search of the whole zone, and took every spin–orbit shift from r²SCAN, so it doesn't test how the edges of PbTe are found here."], "why_null": "Values of electron_barrier_eV, hole_barrier_eV, interface_dipole_eV and other_endings that aren't known to be sound are left out."}, "run_times": ["structure search with the learned potential PET-MAD and D3 (136 atoms): 185 s on 16 vCPUs (AMD EPYC).", "r²SCAN+rVV10 potentials and edges of a bulk crystal in our DFT code (2 atoms): 8 s on 16 vCPUs (Intel Xeon).", "HSE06 band edges of a bulk crystal in our DFT code (2 atoms): 7 s on 16 vCPUs (AMD EPYC).", "r²SCAN+rVV10 relaxation of a slab in our DFT code, 5 runs (56 to 136 atoms): 28 to 887 s each on 16 vCPUs (AMD EPYC, Intel Xeon).", "r²SCAN+rVV10 single point of a slab in our DFT code, 2 runs (136 atoms): 252 to 270 s each on 60 vCPUs (Intel Xeon).", "r²SCAN+rVV10 single point of a slab in our DFT code, 3 runs (56 to 80 atoms): 68 to 155 s each on 16 vCPUs (Intel Xeon).", "HSE06 band edges of PbTe, at listed points and over the zone, in our DFT code (2 atoms): 8 s on 16 vCPUs (AMD EPYC).", "HSE06 band edges of PbTe over the zone, without and with spin–orbit coupling, each started from r²SCAN, in our DFT code (2 atoms): 23 s on 16 vCPUs (Intel Xeon)."]}